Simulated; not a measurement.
{"material": "P-42m AgIn₅Se₈(001) on P4/nmm PrOBr(001)", "family": "junctions of semiconductors and insulators", "design": {"substrate": "PrOBr", "film": "AgIn5Se8", "fit": 1}, "method": "One abrupt interface between two stoichiometric slabs in vacuum, at 0 K, with the film strained to the substrate. Indices are on the axes of each space group's standard setting. Each crystal was relaxed beforehand in r²SCAN+rVV10 in VASP. The learned potential PET-MAD ranked its faces and endings, and with D3 chose the arrangement, and but for magnetic metals and some other magnets set the film's thinning and inner displacements and each slab's far face, which DFT holds as they are. r²SCAN+rVV10 in our DFT code (PAW, 480 eV, dipole correction) relaxed up to 6 Å on each side of the interface, and the same atoms of each slab alone, for up to three pairs of endings. The values are those of the pair with the highest work of separation less the cost of its two cuts, which is the potential's less what the bare slabs gain in DFT. Band edges are those of the unstrained bulk crystals in HSE06, plus any spin–orbit shift from r²SCAN in VASP, lined up by the atoms' potentials in each slab's middle, and followed to the interface along any field there.", "check_against_measurements": {"summary": "The valence offsets were compared with published measurements on 103 pairs, whatever face was measured, and the conduction offsets on 40, many of them derived from measured gaps. They were 0.91 and 0.93 eV off (root mean square). Half of the valence offsets were within 0.38 eV, but 19 missed by over 1 eV, and the worst by 3.9 eV. Sorted afterwards, those with a face that is said to be made neutral by a partly filled plane, or with a warning of a field, did no better than predicting no change, and those with a gap of over 6 eV were about 1.2 eV off. The work and the dipole are unchecked. About a fifth of the library was added after this comparison: most of its magnets, ordered alloys and semimetals, every crystal of over 24 atoms, and those with Pr, Nd or a noble gas.", "properties": {"valence offset": {"bar": "missed, with a mean error in a change of 0.92 eV, against a bar of 0.35 and 1.76 for predicting no change", "least_change_taken_as_resolved": "0.95 eV"}, "conduction offset": {"bar": "missed, with a mean error in a change of 0.70 eV, against a bar of 0.35 and 1.42 for predicting no change", "least_change_taken_as_resolved": "0.95 eV"}}}, "warnings": ["The 4f electrons of Pr are held in the core, as for a trivalent atom, by pslibrary's PAW files with an added f projector that was set by agreement with VASP.", "In real PrOBr, 4f levels can lie inside this gap, which may then be narrower by over 1 eV, with a higher valence edge, and neither code has them.", "Nothing tests how far the two crystals would react in time, or whether this interface could be grown. Other faces, endings or oxygen contents can give very different values."], "caution": "Some of these results are doubtful; see the notes after them.", "substrate": {"formula": "PrOBr", "space_group": "P4/nmm", "lattice_lengths_A": [4.102, 4.102, 7.367], "face": "(001)", "cells_in_the_ending": 1, "outer_planes_before_relaxing": "Br, Pr at 1.5 Å, O₂ at 2.7 Å", "on_the_relaxed_bare_face": "each element's outermost atom lies at a depth of 0.0 Å for Br, 1.6 Å for Pr and 2.8 Å for O", "hse06_gap_eV": 5.38, "r2scan_rvv10_gap_without_spin_orbit_coupling_eV": 4.8, "spin_orbit_coupling_included": true, "bare_ionisation_energy_eV": 7.69, "bare_electron_affinity_eV": 2.31}, "film": {"formula": "AgIn5Se8", "space_group": "P-42m", "lattice_lengths_A": [5.809, 5.809, 11.733], "face": "(001)", "cells_in_the_ending": 2, "outer_planes_before_relaxing": "Ag, Se₄ at 1.4 Å, In₄ at 2.9 Å", "on_the_relaxed_bare_face": "each element's outermost atom lies at a depth of 0.0 Å for Ag, 0.1 Å for Se and 1.6 Å for In", "note": "The lattice lengths are the unstrained crystal's, and the bare levels the strained film's.", "hse06_gap_eV": 1.18, "r2scan_rvv10_gap_without_spin_orbit_coupling_eV": 0.64, "spin_orbit_coupling_included": true, "bare_ionisation_energy_eV": 6.03, "bare_electron_affinity_eV": 4.85}, "fit": "2 cells of AgIn₅Se₈(001) on 4 of PrOBr(001), with [100] along [110], in 67.3 Å² and 128 atoms; the film is strained by −0.1% and −0.1% in the plane and +0.4% along its normal", "values": {"valence_offset_eV": 1.53, "conduction_offset_eV": -2.67, "work_of_separation_J_per_m2": 0.36, "shortest_distance_across_A": 3.01, "interface_dipole_eV": -0.13, "alignment": "straddling (type I), with the lower conduction edge in AgIn₅Se₈ and the higher valence edge in AgIn₅Se₈"}, "standard_errors": {}, "definitions": {"valence_offset_eV": "The film's valence edge less the substrate's.", "conduction_offset_eV": "The film's conduction edge less the substrate's.", "work_of_separation_J_per_m2": "The energy to part the interface into two relaxed slabs, with the film still strained.", "shortest_distance_across_A": "The shortest distance between an atom of the substrate and one of the film.", "interface_dipole_eV": "How far joining raises the film's levels against the substrate's, from where a common vacuum level puts them."}, "search": ["the learned potential PET-MAD, with D3's dispersion, relaxed 32 placings, and has a work of separation of 0.41 J/m² for this one", "PrOBr ends, before relaxing and in one cell of its face, in Br, Pr at 1.5 Å, O₂ at 2.7 Å", "AgIn₅Se₈(001) is made neutral by a partly filled outer plane, and ends, before relaxing and in 2 cells of its face, in Ag, Se₄ at 1.4 Å, In₄ at 2.9 Å", "the potential has no spin, and was given La in place of Pr"], "other_endings": [], "bonding": "shortest distance across 3.01 Å (Ag–Br, the film's atom first); contacts within 1.17 times their covalent radii and 0.7 Å of both atoms' shortest: Ag–Br 3.0 per nm² at 3.01 Å", "structure": {"cell_A": [[4.102, 4.102, 0.0], [-8.205, 8.205, 0.0], [0.0, 0.0, 57.6]], "symbols": "Br Pr O O Pr Br Br Pr O O Pr Br Br Pr O O Pr Br Br Pr O O Pr Br Br Pr O O Pr Br Br Pr O O Pr Br Br Pr O O Pr Br Br Pr O O Pr Br Br Pr O O Pr Br Br Pr O O Pr Br Br Pr O O Pr Br Br Pr O O Pr Br Ag Se Se Se Se In In In In Se Se Se Se In In Se Se Se Se In In In In Se Se Se Se Ag Ag Se Se Se Se In In In In Se Se Se Se In In Se Se Se Se In In In In Se Se Se Se Ag", "substrate_atoms": 72, "positions_from_the_learned_potential_A": [[-2.05, 4.1, 6.85], [-4.1, 6.15, 8.45], [-4.1, 4.1, 9.67], [-2.05, 6.15, 9.67], [-2.05, 4.1, 10.89], [-4.1, 6.15, 12.4], [-2.05, 4.1, 14.41], [-4.1, 6.15, 15.9], [-4.1, 4.1, 17.09], [-2.05, 6.15, 17.09], [-2.05, 4.1, 18.27], [-4.1, 6.15, 19.76], [-2.05, 4.1, 21.78], [-4.1, 6.16, 23.3], [-4.1, 4.1, 24.5], [-2.05, 6.15, 24.5], [-2.05, 4.09, 25.71], [-4.08, 6.15, 27.25], [-2.05, 8.21, 6.85], [-4.1, 10.25, 8.45], [-4.1, 8.21, 9.67], [-6.15, 6.15, 9.67], [-2.05, 8.21, 10.89], [-4.1, 10.26, 12.4], [-2.05, 8.2, 14.41], [-4.1, 10.26, 15.9], [-4.1, 8.2, 17.09], [-2.05, 10.26, 17.09], [-2.05, 8.2, 18.27], [-4.1, 10.26, 19.76], [-2.05, 8.2, 21.78], [-4.1, 10.26, 23.31], [-4.1, 8.21, 24.51], [-6.15, 6.16, 24.51], [-2.05, 8.21, 25.71], [-4.09, 10.25, 27.26], [-6.15, 8.21, 6.85], [0.0, 2.05, 8.45], [-8.2, 8.21, 9.67], [-6.15, 10.26, 9.67], [-6.15, 8.21, 10.89], [0.0, 2.05, 12.4], [-6.15, 8.2, 14.41], [0.0, 2.05, 15.9], [0.0, 0.0, 17.09], [2.05, 2.05, 17.09], [-6.15, 8.2, 18.27], [0.0, 2.05, 19.76], [-6.15, 8.2, 21.78], [0.0, 2.05, 23.31], [-8.2, 8.21, 24.52], [-6.15, 10.26, 24.52], [-6.16, 8.22, 25.75], [-0.01, 2.05, 27.25], [2.05, 4.1, 6.85], [0.0, 6.15, 8.45], [0.01, 4.1, 9.67], [-2.05, 2.05, 9.67], [2.05, 4.1, 10.89], [0.0, 6.15, 12.4], [2.05, 4.1, 14.41], [0.0, 6.15, 15.9], [0.0, 4.1, 17.09], [-2.05, 2.05, 17.09], [2.05, 4.1, 18.27], [0.0, 6.15, 19.76], [2.05, 4.1, 21.78], [0.0, 6.15, 23.29], [0.01, 4.1, 24.51], [2.05, 6.15, 24.51], [2.06, 4.09, 25.75], [-0.02, 6.16, 27.25], [-6.15, 10.25, 50.75], [-3.7, 10.24, 50.55], [-4.09, 6.14, 50.61], [-0.01, 6.16, 50.61], [-0.39, 2.05, 50.55], [-8.2, 8.2, 49.01], [-4.04, 8.11, 49.04], [0.0, 8.2, 49.1], [-0.06, 4.19, 49.05], [-6.12, 8.41, 47.37], [-2.01, 8.01, 47.34], [-2.09, 4.29, 47.35], [2.02, 3.9, 47.37], [-6.15, 6.15, 46.04], [-2.05, 2.05, 46.04], [-4.3, 10.25, 44.72], [-3.9, 6.16, 44.72], [-0.19, 6.15, 44.72], [0.2, 2.06, 44.72], [-4.1, 8.2, 43.03], [-8.2, 8.2, 43.04], [0.01, 4.1, 43.03], [-4.1, 4.1, 43.04], [-6.15, 8.0, 41.52], [-2.04, 8.42, 41.52], [-2.05, 3.9, 41.52], [2.06, 4.32, 41.52], [-6.14, 10.26, 40.15], [-2.04, 6.16, 40.15], [-3.88, 10.26, 38.77], [-4.29, 6.15, 38.77], [0.22, 6.16, 38.77], [-0.19, 2.05, 38.77], [-8.2, 8.2, 37.25], [-4.1, 8.21, 37.26], [-4.1, 4.1, 37.25], [0.01, 4.1, 37.26], [-6.14, 8.41, 35.57], [-2.05, 8.0, 35.57], [-2.04, 4.31, 35.57], [2.05, 3.89, 35.57], [-6.15, 6.15, 34.27], [-2.05, 2.05, 34.27], [-4.28, 10.31, 32.92], [-3.9, 6.2, 32.92], [-0.2, 6.11, 32.92], [0.19, 2.0, 32.93], [-4.18, 8.26, 31.25], [-8.2, 8.21, 31.16], [0.09, 4.04, 31.25], [-4.09, 4.1, 31.32], [-6.14, 8.24, 29.67], [-2.04, 8.62, 29.79], [-2.04, 3.69, 29.8], [2.05, 4.08, 29.67], [-2.05, 6.15, 29.54]], "relaxed_positions_A": [[-2.05, 4.1, 6.85], [-4.1, 6.15, 8.45], [-4.1, 4.1, 9.67], [-2.05, 6.15, 9.67], [-2.05, 4.1, 10.89], [-4.1, 6.15, 12.4], [-2.05, 4.1, 14.41], [-4.1, 6.15, 15.9], [-4.1, 4.1, 17.09], [-2.05, 6.15, 17.09], [-2.05, 4.1, 18.27], [-4.1, 6.15, 19.76], [-2.05, 4.1, 21.78], [-4.1, 6.16, 23.27], [-4.1, 4.1, 24.46], [-2.05, 6.15, 24.46], [-2.04, 4.1, 25.64], [-4.08, 6.15, 27.2], [-2.05, 8.21, 6.85], [-4.1, 10.25, 8.45], [-4.1, 8.21, 9.67], [-6.15, 6.15, 9.67], [-2.05, 8.21, 10.89], [-4.1, 10.26, 12.4], [-2.05, 8.2, 14.41], [-4.1, 10.26, 15.9], [-4.1, 8.2, 17.09], [-2.05, 10.26, 17.09], [-2.05, 8.2, 18.27], [-4.1, 10.26, 19.76], [-2.05, 8.2, 21.78], [-4.1, 10.26, 23.28], [-4.1, 8.2, 24.47], [-6.15, 6.16, 24.47], [-2.06, 8.21, 25.64], [-4.09, 10.25, 27.2], [-6.15, 8.21, 6.85], [0.0, 2.05, 8.45], [-8.2, 8.21, 9.67], [-6.15, 10.26, 9.67], [-6.15, 8.21, 10.89], [0.0, 2.05, 12.4], [-6.15, 8.2, 14.41], [0.0, 2.05, 15.9], [0.0, 0.0, 17.09], [2.05, 2.05, 17.09], [-6.15, 8.2, 18.27], [0.0, 2.05, 19.76], [-6.15, 8.2, 21.78], [0.0, 2.05, 23.28], [-8.2, 8.2, 24.47], [-6.15, 10.26, 24.47], [-6.16, 8.21, 25.67], [-0.01, 2.06, 27.2], [2.05, 4.1, 6.85], [0.0, 6.15, 8.45], [0.01, 4.1, 9.67], [-2.05, 2.05, 9.67], [2.05, 4.1, 10.89], [0.0, 6.15, 12.4], [2.05, 4.1, 14.41], [0.0, 6.15, 15.9], [0.0, 4.1, 17.09], [-2.05, 2.05, 17.09], [2.05, 4.1, 18.27], [0.0, 6.15, 19.76], [2.05, 4.1, 21.78], [0.0, 6.15, 23.27], [0.0, 4.1, 24.47], [2.05, 6.15, 24.47], [2.06, 4.09, 25.67], [-0.02, 6.16, 27.2], [-6.15, 10.25, 50.73], [-3.7, 10.24, 50.53], [-4.09, 6.14, 50.59], [-0.01, 6.15, 50.59], [-0.39, 2.05, 50.53], [-8.2, 8.2, 48.99], [-4.04, 8.11, 49.02], [0.0, 8.2, 49.09], [-0.06, 4.19, 49.03], [-6.12, 8.41, 47.35], [-2.01, 8.01, 47.32], [-2.09, 4.29, 47.33], [2.02, 3.9, 47.35], [-6.15, 6.15, 46.02], [-2.05, 2.05, 46.02], [-4.3, 10.25, 44.7], [-3.9, 6.16, 44.7], [-0.19, 6.15, 44.7], [0.2, 2.05, 44.7], [-4.1, 8.2, 43.01], [-8.2, 8.2, 43.02], [0.0, 4.1, 43.01], [-4.1, 4.1, 43.02], [-6.15, 8.0, 41.5], [-2.04, 8.42, 41.5], [-2.05, 3.89, 41.5], [2.06, 4.31, 41.5], [-6.14, 10.26, 40.13], [-2.04, 6.15, 40.13], [-3.89, 10.26, 38.75], [-4.3, 6.15, 38.75], [0.22, 6.15, 38.75], [-0.19, 2.05, 38.75], [-8.2, 8.2, 37.23], [-4.1, 8.2, 37.24], [-4.1, 4.1, 37.23], [0.0, 4.1, 37.24], [-6.14, 8.41, 35.55], [-2.05, 7.99, 35.55], [-2.04, 4.31, 35.55], [2.05, 3.89, 35.55], [-6.15, 6.15, 34.25], [-2.05, 2.05, 34.25], [-4.29, 10.3, 32.93], [-3.89, 6.19, 32.93], [-0.21, 6.11, 32.93], [0.2, 2.0, 32.93], [-4.18, 8.26, 31.24], [-8.2, 8.2, 31.16], [0.08, 4.04, 31.24], [-4.1, 4.1, 31.32], [-6.15, 8.23, 29.67], [-2.04, 8.62, 29.8], [-2.05, 3.69, 29.8], [2.05, 4.07, 29.67], [-2.05, 6.15, 29.43]], "largest_force_eV_per_A": 0.033}, "notes_on_the_results": {"warnings": ["AgIn₅Se₈'s bare levels, and so the dipole, are those of its partly filled plane, and may be far from a real surface's. So may the line-up, where the crystals hardly bond."]}, "run_times": ["structure search with the learned potential PET-MAD and D3 (128 atoms): 215 s on 16 vCPUs (AMD EPYC).", "r²SCAN+rVV10 potentials and edges of a bulk crystal in our DFT code, 2 runs (6 to 14 atoms): 7 to 11 s each on 16 vCPUs (AMD EPYC).", "HSE06 band edges of a bulk crystal in our DFT code (6 atoms): 23 s on 16 vCPUs (AMD EPYC).", "HSE06 band edges of a bulk crystal in our DFT code (14 atoms): 17 s on 16 vCPUs (AMD EPYC).", "r²SCAN+rVV10 relaxation of a slab in our DFT code, 3 runs (56 to 128 atoms): 49 to 759 s each on 16 vCPUs (AMD EPYC, Intel Xeon).", "r²SCAN+rVV10 single point of a slab in our DFT code, 3 runs (56 to 128 atoms): 51 to 218 s each on 16 vCPUs (Intel Xeon)."]}